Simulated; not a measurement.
{"material": "Cm AlGa₃N₄(010) [wurtzite (11-20)] on Pm-3m Sr₃BiN(100)", "family": "junctions of semiconductors and insulators", "design": {"substrate": "Sr3BiN", "film": "AlGa3N4", "fit": 1}, "method": "One abrupt interface between two stoichiometric slabs in vacuum, at 0 K, with the film strained to the substrate. Indices are on the axes of each space group's standard setting. Each crystal was relaxed beforehand in r²SCAN+rVV10 in VASP. The learned potential PET-MAD ranked its faces and endings, and with D3 chose the arrangement, and but for magnetic metals and some other magnets set the film's thinning and inner displacements and each slab's far face, which DFT holds as they are. r²SCAN+rVV10 in our DFT code (PAW, 480 eV, dipole correction) relaxed up to 6 Å on each side of the interface, and the same atoms of each slab alone, for up to three pairs of endings. The values are those of the pair with the highest work of separation less the cost of its two cuts, which is the potential's less what the bare slabs gain in DFT. Band edges are those of the unstrained bulk crystals in HSE06, plus any spin–orbit shift, lined up by the atoms' potentials in each slab's middle, and followed to the interface along any field there. The spin–orbit shifts of Sr₃BiN are HSE06's own, on that build. They're how far the whole zone's edges move, against the mean potential, when the coupling is turned on. The spin–orbit shifts of AlGa₃N₄ are from r²SCAN in VASP.", "check_against_measurements": {"summary": "The valence offsets were compared with published measurements on 103 pairs, whatever face was measured, and the conduction offsets on 40, many of them derived from measured gaps. They were 0.91 and 0.93 eV off (root mean square). Half of the valence offsets were within 0.38 eV, but 19 missed by over 1 eV, and the worst by 3.9 eV. Sorted afterwards, those with a face that is said to be made neutral by a partly filled plane, or with a warning of a field, did no better than predicting no change, and those with a gap of over 6 eV were about 1.2 eV off. The work and the dipole are unchecked. About a fifth of the library was added after this comparison: most of its magnets, ordered alloys and semimetals, every crystal of over 24 atoms, and those with Pr, Nd or a noble gas.", "properties": {"valence offset": {"bar": "missed, with a mean error in a change of 0.92 eV, against a bar of 0.35 and 1.76 for predicting no change", "least_change_taken_as_resolved": "0.95 eV"}, "conduction offset": {"bar": "missed, with a mean error in a change of 0.70 eV, against a bar of 0.35 and 1.42 for predicting no change", "least_change_taken_as_resolved": "0.95 eV"}}}, "known_limit": "Our DFT code often warns that a k-mesh, which is shifted off Γ, lacks the crystal's symmetry. For 107 bulk crystals with that warning, the HSE06 gaps were within 0.1 eV of VASP's. Its effect on the slabs is untested.", "warnings": ["AlGa₃N₄ is a small ordered cell, which stands for a crystal whose mixed atoms are usually disordered. Its gap and band edges may differ from a random one's by a few tenths of an eV.", "Nothing tests how far the two crystals would react in time, or whether this interface could be grown. Other faces, endings or oxygen contents can give very different values."], "caution": "Some of these results are doubtful; see the notes after them.", "substrate": {"formula": "Sr3BiN", "space_group": "Pm-3m", "lattice_lengths_A": [5.209, 5.209, 5.209], "face": "(100)", "cells_in_the_ending": 2, "outer_planes_before_relaxing": "Sr₂N, Sr₂Bi₂ at 2.6 Å", "on_the_relaxed_bare_face": "each element's outermost atom lies at a depth of 0.0 Å for Sr, 0.1 Å for N and 2.4 Å for Bi", "hse06_gap_eV": 0.58, "r2scan_rvv10_gap_without_spin_orbit_coupling_eV": 0.55, "spin_orbit_coupling_included": true, "bare_ionisation_energy_eV": 2.07, "bare_electron_affinity_eV": 1.5}, "film": {"formula": "AlGa3N4", "space_group": "Cm", "lattice_lengths_A": [11.642, 3.161, 5.475], "face": "(010)", "cells_in_the_ending": 1, "outer_planes_before_relaxing": "AlGa₃N₄, AlGa₃N₄ at 1.6 Å", "on_the_relaxed_bare_face": "each element's outermost atom lies at a depth of 0.0 Å for N, 0.2 Å for Ga and 0.3 Å for Al", "note": "The lattice lengths are the unstrained crystal's, and the bare levels the strained film's.", "hse06_gap_eV": 3.73, "r2scan_rvv10_gap_without_spin_orbit_coupling_eV": 2.87, "spin_orbit_coupling_included": true, "bare_ionisation_energy_eV": 6.64, "bare_electron_affinity_eV": 2.9}, "fit": "1 cell of AlGa₃N₄(010) on 2 of Sr₃BiN(100), with [001] along [001], in 54.3 Å² and 146 atoms; the film is strained by +1.4% and −4.9% in the plane and +1.6% along its normal", "values": {"valence_offset_eV": -2.72, "conduction_offset_eV": 0.43, "work_of_separation_J_per_m2": 1.46, "shortest_distance_across_A": 1.86, "interface_dipole_eV": 1.84, "alignment": "straddling (type I), with the lower conduction edge in Sr₃BiN and the higher valence edge in Sr₃BiN"}, "standard_errors": {}, "definitions": {"valence_offset_eV": "The film's valence edge less the substrate's.", "conduction_offset_eV": "The film's conduction edge less the substrate's.", "work_of_separation_J_per_m2": "The energy to part the interface into two relaxed slabs, with the film still strained.", "shortest_distance_across_A": "The shortest distance between an atom of the substrate and one of the film.", "interface_dipole_eV": "How far joining raises the film's levels against the substrate's, from where a common vacuum level puts them."}, "search": ["the learned potential PET-MAD, with D3's dispersion, relaxed 32 placings, and has a work of separation of 1.50 J/m² for this one", "Sr₃BiN(100) is made neutral by a partly filled outer plane, and ends, before relaxing and in 2 cells of its face, in Sr₂N, Sr₂Bi₂ at 2.6 Å", "AlGa₃N₄ ends, before relaxing and in one cell of its face, in AlGa₃N₄, AlGa₃N₄ at 1.6 Å", "AlGa₃N₄'s indices are on its ordered cell's axes, and its (010) is the (11-20) face of its parent wurtzite"], "other_endings": [], "bonding": "shortest distance across 1.86 Å (Al–N, the film's atom first); contacts within 1.17 times their covalent radii and 0.7 Å of both atoms' shortest: Al–N 1.8 per nm² at 1.86 Å, N–Sr 3.7 per nm² at 2.47–2.48 Å", "structure": {"cell_A": [[0.0, 5.209, 0.0], [-10.418, 0.0, 0.0], [0.0, 0.0, 60.48]], "symbols": "Sr Sr N Sr Bi Sr Bi Sr Sr N Sr Sr N Sr Bi Sr Bi Sr Sr N Sr Sr N Sr Bi Sr Bi Sr Sr N Sr Sr N Sr Bi Sr Bi Sr Sr N Sr Sr N Sr Bi Sr Bi Sr Sr N Ga Ga Ga Al N N N N Ga Ga Ga Al N N N N Ga Ga Ga Al N N N N Ga Ga Ga Al N N N N Ga Ga Ga Al N N N N Ga Ga Ga Al N N N N Ga Ga Ga Al N N N N Ga Ga Ga Al N N N N Ga Ga Ga Al N N N N Ga Ga Ga Al N N N N Ga Ga Ga Al N N N N Ga Ga Ga Al N N N N", "substrate_atoms": 50, "positions_from_the_learned_potential_A": [[-0.29, 2.61, 7.5], [-3.16, 0.0, 7.38], [-2.52, 2.59, 7.47], [-2.96, 2.6, 9.91], [-10.41, 5.21, 9.83], [-7.6, 2.6, 9.99], [-5.25, 5.21, 10.15], [-0.03, 2.6, 12.41], [-2.58, 0.0, 12.51], [-2.6, 2.6, 12.58], [-5.19, 2.6, 12.64], [-7.84, 0.0, 12.52], [-7.81, 2.6, 12.45], [-2.6, 2.6, 15.13], [0.0, 0.0, 15.13], [-7.81, 2.6, 15.13], [-5.21, 0.0, 15.13], [0.0, 2.6, 17.73], [-2.6, 0.0, 17.73], [-2.6, 2.6, 17.73], [-5.21, 2.6, 17.73], [-7.81, 0.0, 17.73], [-7.81, 2.6, 17.73], [-2.6, 2.6, 20.34], [0.0, 0.0, 20.34], [-7.81, 2.6, 20.34], [-5.21, 0.0, 20.34], [0.0, 2.6, 22.94], [-2.6, 0.0, 22.94], [-2.6, 2.6, 22.94], [-5.21, 2.6, 22.94], [-7.81, 0.0, 22.94], [-7.81, 2.6, 22.94], [-2.6, 2.6, 25.55], [0.0, 0.0, 25.55], [-7.81, 2.6, 25.55], [-5.21, 0.0, 25.55], [-10.39, 2.6, 28.05], [-2.63, 5.21, 28.15], [-2.6, 2.6, 28.2], [-5.24, 2.58, 28.27], [-7.79, 0.01, 28.19], [-7.81, 2.6, 28.11], [-2.37, 2.61, 30.67], [-0.04, 0.01, 30.47], [-8.12, 2.67, 30.86], [-5.21, 5.12, 30.72], [-5.39, 2.42, 33.07], [-8.49, 0.17, 33.31], [-7.7, 2.53, 33.38], [-5.58, 1.99, 52.85], [-8.2, 0.56, 52.84], [-0.36, 2.01, 52.85], [-2.95, 0.57, 52.82], [-7.4, 2.22, 52.99], [-10.01, 0.34, 53.1], [-2.17, 2.18, 53.05], [-4.72, 0.38, 53.05], [-0.25, 4.75, 51.48], [-2.85, 3.02, 51.47], [-5.44, 4.77, 51.47], [-8.04, 3.03, 51.45], [-2.21, 4.83, 51.42], [-4.79, 2.99, 51.44], [-7.39, 4.76, 51.43], [-9.94, 2.99, 51.44], [-5.47, 2.17, 49.81], [-8.06, 0.41, 49.81], [-0.24, 2.18, 49.81], [-2.84, 0.42, 49.81], [-7.43, 2.23, 49.82], [-10.01, 0.38, 49.84], [-2.19, 2.16, 49.83], [-4.75, 0.39, 49.83], [-0.26, 4.78, 48.22], [-2.85, 3.01, 48.22], [-5.44, 4.79, 48.22], [-8.04, 3.01, 48.22], [-2.22, 4.83, 48.22], [-4.79, 3.0, 48.22], [-7.4, 4.76, 48.22], [-9.95, 3.01, 48.22], [-5.47, 2.17, 46.62], [-8.06, 0.4, 46.62], [-0.24, 2.19, 46.62], [-2.83, 0.41, 46.62], [-7.43, 2.22, 46.62], [-10.0, 0.39, 46.62], [-2.19, 2.16, 46.62], [-4.74, 0.4, 46.62], [-0.26, 4.78, 45.01], [-2.85, 3.01, 45.01], [-5.44, 4.79, 45.01], [-8.04, 3.01, 45.01], [-2.22, 4.83, 45.01], [-4.79, 3.0, 45.01], [-7.4, 4.76, 45.01], [-9.95, 3.01, 45.01], [-5.47, 2.17, 43.4], [-8.06, 0.4, 43.4], [-0.24, 2.19, 43.4], [-2.83, 0.41, 43.4], [-7.43, 2.22, 43.4], [-10.0, 0.39, 43.4], [-2.19, 2.16, 43.4], [-4.74, 0.4, 43.4], [-0.26, 4.78, 41.8], [-2.85, 3.01, 41.8], [-5.44, 4.79, 41.8], [-8.04, 3.01, 41.8], [-2.22, 4.83, 41.8], [-4.79, 3.0, 41.8], [-7.4, 4.76, 41.8], [-9.95, 3.01, 41.8], [-5.48, 2.17, 40.2], [-8.06, 0.4, 40.2], [-0.22, 2.19, 40.2], [-2.83, 0.42, 40.21], [-7.43, 2.23, 40.17], [-10.0, 0.39, 40.2], [-2.18, 2.16, 40.2], [-4.73, 0.4, 40.2], [-0.26, 4.77, 38.62], [-2.85, 3.02, 38.64], [-5.46, 4.77, 38.65], [-8.05, 3.01, 38.55], [-2.22, 4.84, 38.6], [-4.8, 2.98, 38.58], [-7.4, 4.76, 38.59], [-9.95, 3.0, 38.58], [-5.52, 2.13, 36.99], [-8.07, 0.39, 36.96], [-0.2, 2.19, 36.94], [-2.83, 0.45, 37.01], [-7.45, 2.22, 36.91], [-10.01, 0.39, 36.99], [-2.17, 2.17, 37.02], [-4.73, 0.39, 37.01], [-0.42, 4.58, 35.63], [-2.95, 3.19, 35.66], [-5.6, 4.61, 35.68], [-8.09, 2.97, 35.17], [-2.23, 4.87, 35.43], [-4.77, 2.96, 35.36], [-7.39, 4.74, 35.39], [-9.96, 3.0, 35.33]], "relaxed_positions_A": [[-0.29, 2.61, 7.5], [-3.16, 0.0, 7.38], [-2.52, 2.59, 7.47], [-2.96, 2.6, 9.91], [-10.41, 5.21, 9.83], [-7.6, 2.6, 9.99], [-5.25, 5.21, 10.15], [-0.03, 2.6, 12.41], [-2.58, 0.0, 12.51], [-2.6, 2.6, 12.58], [-5.19, 2.6, 12.64], [-7.84, 0.0, 12.52], [-7.81, 2.6, 12.45], [-2.6, 2.6, 15.13], [0.0, 0.0, 15.13], [-7.81, 2.6, 15.13], [-5.21, 0.0, 15.13], [0.0, 2.6, 17.73], [-2.6, 0.0, 17.73], [-2.6, 2.6, 17.73], [-5.21, 2.6, 17.73], [-7.81, 0.0, 17.73], [-7.81, 2.6, 17.73], [-2.6, 2.6, 20.34], [0.0, 0.0, 20.34], [-7.81, 2.6, 20.34], [-5.21, 0.0, 20.34], [0.0, 2.6, 22.94], [-2.6, 0.0, 22.94], [-2.6, 2.6, 22.94], [-5.21, 2.6, 22.94], [-7.81, 0.0, 22.94], [-7.81, 2.6, 22.94], [-2.6, 2.6, 25.55], [0.0, 0.0, 25.55], [-7.81, 2.6, 25.55], [-5.21, 0.0, 25.55], [-10.4, 2.6, 28.03], [-2.63, 5.21, 28.14], [-2.6, 2.6, 28.23], [-5.24, 2.59, 28.26], [-7.81, 0.0, 28.16], [-7.82, 2.6, 28.16], [-2.35, 2.61, 30.67], [-0.04, 0.01, 30.49], [-8.11, 2.66, 30.76], [-5.23, 5.12, 30.77], [-5.36, 2.46, 33.01], [-8.37, 0.13, 33.2], [-7.66, 2.51, 33.4], [-5.59, 1.99, 52.86], [-8.21, 0.56, 52.84], [-0.37, 2.02, 52.86], [-2.96, 0.58, 52.82], [-7.41, 2.22, 53.0], [-10.01, 0.35, 53.11], [-2.18, 2.18, 53.06], [-4.72, 0.38, 53.06], [-0.26, 4.76, 51.48], [-2.85, 3.03, 51.47], [-5.45, 4.77, 51.48], [-8.05, 3.03, 51.45], [-2.22, 4.83, 51.42], [-4.8, 2.99, 51.44], [-7.4, 4.77, 51.43], [-9.95, 2.99, 51.45], [-5.48, 2.17, 49.82], [-8.07, 0.42, 49.81], [-0.25, 2.18, 49.81], [-2.85, 0.42, 49.81], [-7.44, 2.24, 49.83], [-10.02, 0.38, 49.85], [-2.2, 2.17, 49.83], [-4.75, 0.39, 49.84], [-0.27, 4.78, 48.23], [-2.86, 3.01, 48.23], [-5.45, 4.8, 48.23], [-8.05, 3.02, 48.23], [-2.23, 4.83, 48.23], [-4.8, 3.0, 48.23], [-7.41, 4.77, 48.23], [-9.96, 3.01, 48.23], [-5.47, 2.18, 46.62], [-8.07, 0.41, 46.62], [-0.24, 2.19, 46.62], [-2.84, 0.41, 46.62], [-7.43, 2.23, 46.62], [-10.01, 0.4, 46.62], [-2.2, 2.16, 46.62], [-4.75, 0.41, 46.62], [-0.27, 4.78, 45.02], [-2.86, 3.01, 45.02], [-5.45, 4.8, 45.02], [-8.05, 3.02, 45.02], [-2.23, 4.83, 45.02], [-4.8, 3.0, 45.02], [-7.41, 4.77, 45.02], [-9.96, 3.01, 45.02], [-5.47, 2.18, 43.41], [-8.07, 0.41, 43.41], [-0.24, 2.19, 43.41], [-2.84, 0.41, 43.41], [-7.43, 2.23, 43.41], [-10.01, 0.4, 43.41], [-2.2, 2.16, 43.41], [-4.75, 0.41, 43.41], [-0.27, 4.78, 41.8], [-2.86, 3.01, 41.8], [-5.45, 4.8, 41.8], [-8.05, 3.02, 41.8], [-2.23, 4.83, 41.8], [-4.8, 3.0, 41.8], [-7.41, 4.77, 41.8], [-9.96, 3.01, 41.8], [-5.49, 2.18, 40.2], [-8.07, 0.41, 40.19], [-0.23, 2.19, 40.19], [-2.84, 0.42, 40.21], [-7.44, 2.23, 40.18], [-10.01, 0.4, 40.2], [-2.18, 2.16, 40.21], [-4.74, 0.4, 40.21], [-0.26, 4.78, 38.61], [-2.86, 3.03, 38.63], [-5.46, 4.78, 38.63], [-8.05, 3.01, 38.54], [-2.23, 4.85, 38.61], [-4.81, 2.98, 38.58], [-7.4, 4.77, 38.6], [-9.95, 3.01, 38.59], [-5.52, 2.14, 36.96], [-8.06, 0.4, 36.95], [-0.19, 2.2, 36.94], [-2.84, 0.45, 37.0], [-7.45, 2.22, 36.92], [-10.0, 0.4, 36.99], [-2.17, 2.17, 37.03], [-4.74, 0.39, 37.0], [-0.4, 4.59, 35.6], [-2.94, 3.18, 35.64], [-5.59, 4.63, 35.62], [-8.08, 2.96, 35.15], [-2.22, 4.86, 35.44], [-4.76, 2.97, 35.36], [-7.4, 4.73, 35.41], [-9.95, 3.0, 35.34]], "largest_force_eV_per_A": 0.037}, "notes_on_the_results": {"warnings": ["Sr₃BiN's bare levels, and so the dipole, are those of its partly filled plane, and may be far from a real surface's. So may the line-up, where the crystals hardly bond.", "The comparison with measurements had no search of the whole zone, and took every spin–orbit shift from r²SCAN, so it doesn't test how the edges of Sr₃BiN are found here."]}, "run_times": ["structure search with the learned potential PET-MAD and D3 (146 atoms): 320 s on 16 vCPUs (AMD EPYC).", "r²SCAN+rVV10 potentials and edges of a bulk crystal in our DFT code, 2 runs (5 to 8 atoms): 5 to 8 s each on 16 vCPUs (AMD EPYC, Intel Xeon).", "HSE06 band edges of a bulk crystal in our DFT code, 2 runs (5 to 8 atoms): 6 to 14 s each on 16 vCPUs (AMD EPYC, Intel Xeon).", "r²SCAN+rVV10 relaxation of a slab in our DFT code, 3 runs (50 to 146 atoms): 57 to 1,183 s each on 16 vCPUs (AMD EPYC, Intel Xeon).", "r²SCAN+rVV10 single point of a slab in our DFT code, 3 runs (50 to 146 atoms): 44 to 186 s each on 16 vCPUs (AMD EPYC).", "HSE06 band edges of Sr₃BiN, at listed points and over the zone, in our DFT code (5 atoms): 8 s on 16 vCPUs (AMD EPYC).", "HSE06 band edges of Sr₃BiN over the zone, without and with spin–orbit coupling, each started from r²SCAN, in our DFT code (5 atoms): 65 s on 16 vCPUs (Intel Xeon).", "HSE06 band edges of AlGa₃N₄, at listed points and over the zone, in our DFT code (8 atoms): 19 s on 16 vCPUs (AMD EPYC)."]}